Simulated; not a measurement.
{"formula": "Y3VO7", "space_group": "C222_1", "property": "infrared spectrum", "method": {"name": "r²SCAN, from the harmonic vibrations at Γ and the Born charges", "program": "dft", "known_error": "In our tests of r²SCAN on 200 measured infrared and Raman lines of 41 crystals, half of the frequencies were within 1.6% and nine in ten within 7%, soft ones worst, but no intensity was compared with a measurement."}, "notes": ["By symmetry, the optical modes are 14A, seen in Raman spectra alone; and 18B1 + 15B2 + 16B3, seen in both Raman and infrared spectra.", "Only a few kinds of bond are examined in naming a mode's motion, so it may also stretch others.", "The lines are at their harmonic, transverse frequencies, and a negative one is imaginary. Stability away from Γ wasn't calculated. Intensities are areas, averaged over directions and for a mole of the formula as it's written. A relative one has the largest as 100, and is null where symmetry forbids the line. Brackets give the direction of the field that is absorbed. Only the main shares of the kinetic energy are given.", "The remaining notes are on the crystal's structure and ground state.", "The gap in r²SCAN is typically 20 to 30% too narrow, by our tests."], "caution": "Some of these results are doubtful; see the notes after them.", "structure": {"cell": {"a": 7.475, "b": 10.297, "c": 7.247}, "sites": [["Y", "4a", 0.05, 0, 0], ["Y", "8c", 0.2308, 0.2721, 0.7623], ["V", "4a", 0.5089, 0, 0], ["O", "4b", 0, 0.1292, 0.25], ["O", "4b", 0, 0.5578, 0.25], ["O", "4b", 0, 0.8596, 0.25], ["O", "8c", 0.164, 0.3763, 0.0478], ["O", "8c", 0.1975, 0.3767, 0.4792]], "relaxed_in": "r²SCAN", "starting_structure": "a guess, made by putting other elements into another crystal's structure, and relaxing or resizing it with learned potentials"}, "values": {"infrared_active_lines": 49, "strongest_line_cm-1": null, "as_calculated_for_the_unstable_structure": {"strongest_line_cm-1": null, "its_intensity_km_per_mol": null, "total_intensity_km_per_mol": 16225, "highest_polar_longitudinal_frequency_cm-1": 825, "lines": [{"frequency_cm-1": -283, "symmetry": "B1 (∥ c)", "relative_intensity": 100, "raman_active": true, "kinetic_energy": "V 77%, O 21%", "motion": "stretches V–O"}, {"frequency_cm-1": 100, "symmetry": "B1 (∥ c)", "relative_intensity": 0, "raman_active": true, "kinetic_energy": "Y 56%, O 42%"}, {"frequency_cm-1": 108, "symmetry": "B2 (∥ b)", "relative_intensity": 7, "raman_active": true, "kinetic_energy": "Y 72%, V 19%"}, {"frequency_cm-1": 108, "symmetry": "B3 (∥ a)", "relative_intensity": 2, "raman_active": true, "kinetic_energy": "Y 89%"}, {"frequency_cm-1": 113, "symmetry": "A", "relative_intensity": null, "raman_active": true, "kinetic_energy": "Y 86%"}, {"frequency_cm-1": 123, "symmetry": "B1 (∥ c)", "relative_intensity": 0, "raman_active": true, "kinetic_energy": "Y 93%"}, {"frequency_cm-1": 136, "symmetry": "B2 (∥ b)", "relative_intensity": 11, "raman_active": true, "kinetic_energy": "O 85%"}, {"frequency_cm-1": 147, "symmetry": "A", "relative_intensity": null, "raman_active": true, "kinetic_energy": "Y 82%"}, {"frequency_cm-1": 149, "symmetry": "B1 (∥ c)", "relative_intensity": 0, "raman_active": true, "kinetic_energy": "O 65%, Y 34%"}, {"frequency_cm-1": 168, "symmetry": "A", "relative_intensity": null, "raman_active": true, "kinetic_energy": "Y 95%"}, {"frequency_cm-1": 172, "symmetry": "B1 (∥ c)", "relative_intensity": 0, "raman_active": true, "kinetic_energy": "Y 92%"}, {"frequency_cm-1": 182, "symmetry": "B3 (∥ a)", "relative_intensity": 9, "raman_active": true, "kinetic_energy": "Y 88%"}, {"frequency_cm-1": 194, "symmetry": "B1 (∥ c)", "relative_intensity": 0, "raman_active": true, "kinetic_energy": "Y 92%"}, {"frequency_cm-1": 210, "symmetry": "B2 (∥ b)", "relative_intensity": 17, "raman_active": true, "kinetic_energy": "Y 71%, O 24%"}, {"frequency_cm-1": 213, "symmetry": "B3 (∥ a)", "relative_intensity": 16, "raman_active": true, "kinetic_energy": "Y 45%, O 39%, V 16%"}, {"frequency_cm-1": 224, "symmetry": "A", "relative_intensity": null, "raman_active": true, "kinetic_energy": "O 58%, V 23%, Y 19%"}, {"frequency_cm-1": 224, "symmetry": "B1 (∥ c)", "relative_intensity": 12, "raman_active": true, "kinetic_energy": "V 46%, O 36%, Y 18%"}, {"frequency_cm-1": 234, "symmetry": "B2 (∥ b)", "relative_intensity": 5, "raman_active": true, "kinetic_energy": "Y 79%, O 21%"}, {"frequency_cm-1": 235, "symmetry": "A", "relative_intensity": null, "raman_active": true, "kinetic_energy": "Y 72%, O 26%"}, {"frequency_cm-1": 236, "symmetry": "B3 (∥ a)", "relative_intensity": 5, "raman_active": true, "kinetic_energy": "Y 78%, O 21%"}, {"frequency_cm-1": 240, "symmetry": "B1 (∥ c)", "relative_intensity": 4, "raman_active": true, "kinetic_energy": "O 74%, V 17%"}, {"frequency_cm-1": 243, "symmetry": "B2 (∥ b)", "relative_intensity": 17, "raman_active": true, "kinetic_energy": "Y 59%, O 38%"}, {"frequency_cm-1": 262, "symmetry": "B2 (∥ b)", "relative_intensity": 6, "raman_active": true, "kinetic_energy": "Y 43%, O 32%, V 25%"}, {"frequency_cm-1": 266, "symmetry": "B1 (∥ c)", "relative_intensity": 31, "raman_active": true, "kinetic_energy": "O 82%"}, {"frequency_cm-1": 274, "symmetry": "A", "relative_intensity": null, "raman_active": true, "kinetic_energy": "O 83%"}, {"frequency_cm-1": 278, "symmetry": "B3 (∥ a)", "relative_intensity": 5, "raman_active": true, "kinetic_energy": "O 98%"}, {"frequency_cm-1": 288, "symmetry": "B1 (∥ c)", "relative_intensity": 1, "raman_active": true, "kinetic_energy": "O 94%"}, {"frequency_cm-1": 307, "symmetry": "B3 (∥ a)", "relative_intensity": 22, "raman_active": true, "kinetic_energy": "O 87%"}, {"frequency_cm-1": 313, "symmetry": "B2 (∥ b)", "relative_intensity": 0, "raman_active": true, "kinetic_energy": "O 88%"}, {"frequency_cm-1": 330, "symmetry": "A", "relative_intensity": null, "raman_active": true, "kinetic_energy": "O 88%"}, {"frequency_cm-1": 330, "symmetry": "B2 (∥ b)", "relative_intensity": 0, "raman_active": true, "kinetic_energy": "Y 50%, V 27%, O 23%"}, {"frequency_cm-1": 335, "symmetry": "B2 (∥ b)", "relative_intensity": 43, "raman_active": true, "kinetic_energy": "O 77%, Y 20%"}, {"frequency_cm-1": 337, "symmetry": "B1 (∥ c)", "relative_intensity": 12, "raman_active": true, "kinetic_energy": "O 88%"}, {"frequency_cm-1": 339, "symmetry": "B3 (∥ a)", "relative_intensity": 14, "raman_active": true, "kinetic_energy": "O 95%"}, {"frequency_cm-1": 355, "symmetry": "A", "relative_intensity": null, "raman_active": true, "kinetic_energy": "O 81%, Y 18%"}, {"frequency_cm-1": 362, "symmetry": "B3 (∥ a)", "relative_intensity": 19, "raman_active": true, "kinetic_energy": "O 82%"}, {"frequency_cm-1": 369, "symmetry": "B1 (∥ c)", "relative_intensity": 4, "raman_active": true, "kinetic_energy": "O 85%", "motion": "stretches V–O"}, {"frequency_cm-1": 376, "symmetry": "B2 (∥ b)", "relative_intensity": 2, "raman_active": true, "kinetic_energy": "O 82%"}, {"frequency_cm-1": 384, "symmetry": "B3 (∥ a)", "relative_intensity": 5, "raman_active": true, "kinetic_energy": "O 89%"}, {"frequency_cm-1": 388, "symmetry": "A", "relative_intensity": null, "raman_active": true, "kinetic_energy": "O 51%, V 47%"}, {"frequency_cm-1": 399, "symmetry": "B3 (∥ a)", "relative_intensity": 14, "raman_active": true, "kinetic_energy": "O 93%"}, {"frequency_cm-1": 409, "symmetry": "B1 (∥ c)", "relative_intensity": 0, "raman_active": true, "kinetic_energy": "O 93%"}, {"frequency_cm-1": 425, "symmetry": "B2 (∥ b)", "relative_intensity": 9, "raman_active": true, "kinetic_energy": "O 54%, V 42%"}, {"frequency_cm-1": 434, "symmetry": "B1 (∥ c)", "relative_intensity": 0, "raman_active": true, "kinetic_energy": "O 95%"}, {"frequency_cm-1": 437, "symmetry": "B2 (∥ b)", "relative_intensity": 0, "raman_active": true, "kinetic_energy": "O 87%"}, {"frequency_cm-1": 442, "symmetry": "A", "relative_intensity": null, "raman_active": true, "kinetic_energy": "O 95%"}, {"frequency_cm-1": 460, "symmetry": "A", "relative_intensity": null, "raman_active": true, "kinetic_energy": "O 99%"}, {"frequency_cm-1": 461, "symmetry": "B3 (∥ a)", "relative_intensity": 3, "raman_active": true, "kinetic_energy": "O 84%"}, {"frequency_cm-1": 482, "symmetry": "B2 (∥ b)", "relative_intensity": 0, "raman_active": true, "kinetic_energy": "O 97%"}, {"frequency_cm-1": 486, "symmetry": "B3 (∥ a)", "relative_intensity": 0, "raman_active": true, "kinetic_energy": "O 99%"}, {"frequency_cm-1": 498, "symmetry": "B1 (∥ c)", "relative_intensity": 1, "raman_active": true, "kinetic_energy": "O 99%"}, {"frequency_cm-1": 500, "symmetry": "A", "relative_intensity": null, "raman_active": true, "kinetic_energy": "O 98%", "motion": "stretches V–O"}, {"frequency_cm-1": 509, "symmetry": "B1 (∥ c)", "relative_intensity": 3, "raman_active": true, "kinetic_energy": "O 90%"}, {"frequency_cm-1": 538, "symmetry": "B3 (∥ a)", "relative_intensity": 0, "raman_active": true, "kinetic_energy": "O 94%"}, {"frequency_cm-1": 560, "symmetry": "A", "relative_intensity": null, "raman_active": true, "kinetic_energy": "O 99%"}, {"frequency_cm-1": 568, "symmetry": "B2 (∥ b)", "relative_intensity": 0, "raman_active": true, "kinetic_energy": "O 78%, V 18%"}, {"frequency_cm-1": 575, "symmetry": "B3 (∥ a)", "relative_intensity": 0, "raman_active": true, "kinetic_energy": "O 96%"}, {"frequency_cm-1": 594, "symmetry": "B1 (∥ c)", "relative_intensity": 5, "raman_active": true, "kinetic_energy": "O 99%", "motion": "stretches V–O"}, {"frequency_cm-1": 628, "symmetry": "B3 (∥ a)", "relative_intensity": 17, "raman_active": true, "kinetic_energy": "O 89%", "motion": "stretches V–O"}, {"frequency_cm-1": 667, "symmetry": "B2 (∥ b)", "relative_intensity": 31, "raman_active": true, "kinetic_energy": "O 80%, V 19%", "motion": "stretches V–O"}, {"frequency_cm-1": 700, "symmetry": "B1 (∥ c)", "relative_intensity": 2, "raman_active": true, "kinetic_energy": "O 89%", "motion": "stretches V–O"}, {"frequency_cm-1": 762, "symmetry": "A", "relative_intensity": null, "raman_active": true, "kinetic_energy": "O 96%", "motion": "stretches V–O"}, {"frequency_cm-1": 811, "symmetry": "B3 (∥ a)", "relative_intensity": 3, "raman_active": true, "kinetic_energy": "O 99%", "motion": "stretches V–O"}]}}, "ground_state": {"method": "r²SCAN", "program": "dft", "energy_above_hull_meV_per_atom": 71, "magnetic_order": "none"}, "notes_on_the_results": {"notes": ["The mode at 283i cm⁻¹ would give the strongest line if its frequency were real. No line or strength counts as a value, since the structure is unstable.", "The Born charges, as means over directions and each element's atoms, are 3.97 for Y, 7.21 for V and −2.73 for O. A line's dipole needn't follow from the mean Born charges, since their principal values run from 3.30 to 4.82 for Y, from 6.25 to 9.09 for V and from −6.01 to −1.09 for O.", "An imaginary frequency means that in r²SCAN the crystal would distort along that vibration. Moving the atoms along the vibration at 283i cm⁻¹ would lower the space group to P2_1.", "The remaining notes are on the crystal's structure and ground state.", "An estimate puts this formula's other structure higher. It rests on a stored DFT result in the DFT code's r²SCAN+rVV10, shifted by a fit to the scale of the DFT code's r²SCAN. Only the shift depends on a structure that a learned potential relaxed."]}, "run_times": {"this_property": ["r²SCAN DFPT Γ-point phonons, permittivity and Born charges with their ground state (22 atoms, 60 k-points, further k-points of its own for the field's response): 1.9 min on 16 vCPUs (AMD EPYC)."]}}